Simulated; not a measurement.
{"formula": "Y7GaS5", "space_group": "Cmcm", "property": "plasma frequency and Fermi velocity", "method": {"name": "r²SCAN", "program": "The DFT code and BoltzTraP2 26.3.1", "known_error": "In our tests on 28 metals, its plasma frequencies missed the measured ones by 13% in the median and were mostly too high, most of all in the magnets Fe and FeSn, at 1.7 and 2.6 times the measured."}, "notes": ["BoltzTraP2 interpolated the bands from 1251 irreducible k-points. The sums over the Fermi surface are at 300 K, without spin–orbit coupling. The plasma frequency is Drude's, unscreened. All electrons are taken to have one mean free path λ, which isn't calculated. Correlations that make electrons heavier are left out."], "structure": {"cell": {"a": 3.9, "b": 12.955, "c": 23.322}, "sites": [["Y", "4c", 0, 0.4738, 0.25], ["Y", "8f", 0, 0.0933, 0.612], ["Y", "8f", 0, 0.1826, 0.1763], ["Y", "8f", 0, 0.3619, 0.5361], ["Ga", "4c", 0, 0.8042, 0.25], ["S", "4a", 0, 0, 0], ["S", "8f", 0, 0.274, 0.0709], ["S", "8f", 0, 0.4534, 0.6405]], "relaxed_in": "r²SCAN", "starting_structure": "a guess, made by putting other elements into another crystal's structure, and relaxing or resizing it with learned potentials"}, "values": {"plasma_frequency_eV": 2.62, "rms_fermi_velocity_1e5_m_per_s": 3.4, "resistivity_times_mean_free_path_1e-16_ohm_m2": 26.3, "lowest_plasma_frequency_eV": 2.13, "highest_plasma_frequency_eV": 2.92, "resistivity_times_mean_free_path_along_best_axis_1e-16_ohm_m2": 21.8, "resistivity_times_mean_free_path_along_worst_axis_1e-16_ohm_m2": 34.8}, "ground_state": {"method": "r²SCAN", "program": "dft", "energy_above_hull_meV_per_atom": 3, "magnetic_order": "none"}, "notes_on_the_results": {"notes": ["The plasma frequency is 2.92 eV along a, 2.75 along b and 2.13 along c, with a root mean square of 2.62. On their own k-mesh, these sums have 0.51 states per eV and atom at the Fermi level.", "The resistivity times λ is 21.8 × 10⁻¹⁶ Ω m² along a, 25.5 along b and 34.8 along c, with a harmonic mean of 26.3."]}, "run_times": {"this_property": ["r²SCAN single point with band energies, 10 runs (26 atoms, 80 k-points): from 28 s (bands at 44 k-points) to 1.9 min (bands at 626 k-points) on 16 vCPUs (AMD EPYC), summing to 12 min.", "BoltzTraP2, band interpolation and Boltzmann transport, 5 runs (26 atoms, 12 bands): from 3 s (44 irreducible k-points) to 13 s (1,251 irreducible k-points) on 4 vCPUs (AMD EPYC), summing to 29 s.", "Together these used 3.2 vCPU-hours."]}}